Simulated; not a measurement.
{"series": "The 180° wall on (21-30), an IDB* with a kink every 2½ cells, whose step moves those kinks, in ZnO, on its own relaxed lattice, with a defect at (0.667, 0.333, 0) of the non-polar parent's cell, in a supercell of 216 sites", "what_changes": "the defect", "about": "These values are gathered from the members' own records, and the series may have further members that aren't given here. A pair of members is compared in the methods that have both. The methods disagree on it if two put it in opposite orders, each by more than any stated margin, and it's otherwise too close to tell if one is within that margin. Signs are counted likewise. A percentage is null where the mean size is within the margin. Agreement between methods doesn't show that they're right.", "quantities": [{"quantity": "the defect's binding energy to the wall, in eV", "methods_and_checks": ["Plane-wave PAW DFT at 0 K in the DFT code. The structures are r²SCAN+rVV10's, and the other methods are single points on those, scaled to their own lattices. No measured binding energy was found. In cells of 1.5 to 2.25 times the area, those of 54 cases in wurtzites changed on average by 7% of their mean size (one more took another form), three in PbTiO₃ by 27% and nine in HfO₂ by 23%."], "members": [{"member": "F in place of O, with a charge of +1", "r²SCAN+rVV10": 0.155, "r²SCAN": 0.149, "PBEsol": 0.148, "LDA": 0.157, "HSE06": 0.144}, {"member": "H in place of O, with a charge of +1", "r²SCAN+rVV10": 0.272, "r²SCAN": 0.262, "PBEsol": 0.241, "LDA": 0.258, "HSE06": 0.226}, {"member": "N in place of O, with a charge of −1", "r²SCAN+rVV10": 0.034, "r²SCAN": 0.033, "PBEsol": 0.028, "LDA": 0.032, "HSE06": 0.03}, {"member": "S in place of O, neutral", "r²SCAN+rVV10": 0.017, "r²SCAN": 0.016, "PBEsol": 0.013, "LDA": 0.015, "HSE06": 0.016}, {"member": "a proton bound to O, with a charge of +1", "note": "Deep in A the defect shifted 1 of the rows beside it by over a third of a reversal. Deep in B the defect shifted 1 of the rows beside it by over a third of a reversal. ", "r²SCAN+rVV10": 0.401, "r²SCAN": 0.363, "PBEsol": 0.349, "LDA": 0.39, "HSE06": 0.33}, {"member": "a vacancy of O, neutral", "r²SCAN+rVV10": 0.102, "r²SCAN": 0.104, "PBEsol": 0.102, "LDA": 0.108, "HSE06": 0.108}, {"member": "a vacancy of O, with a charge of +2", "r²SCAN+rVV10": 0.258, "r²SCAN": 0.242, "PBEsol": 0.234, "LDA": 0.257, "HSE06": 0.228}], "agreement": {"margin": 0.02, "all methods": {"on_each_member's_sign": {"agree": 6, "disagree": 0, "too_close_to_tell": 1}, "on_each_pair's_order": {"agree": 19, "disagree": 0, "too_close_to_tell": 2}}, "r²SCAN against r²SCAN+rVV10": {"on_each_member's_sign": {"agree": 6, "disagree": 0, "too_close_to_tell": 1}, "on_each_pair's_order": {"agree": 19, "disagree": 0, "too_close_to_tell": 2}, "mean_difference": -0.01, "mean_absolute_difference_as_percent_of_the_mean_size": 6.0, "mean_absolute_difference_in_changes_between_members_as_percent_of_their_mean_size": 8.9}, "PBEsol against r²SCAN+rVV10": {"on_each_member's_sign": {"agree": 6, "disagree": 0, "too_close_to_tell": 1}, "on_each_pair's_order": {"agree": 19, "disagree": 0, "too_close_to_tell": 2}, "mean_difference": -0.0177, "mean_absolute_difference_as_percent_of_the_mean_size": 10.0, "mean_absolute_difference_in_changes_between_members_as_percent_of_their_mean_size": 12.8}, "LDA against r²SCAN+rVV10": {"on_each_member's_sign": {"agree": 6, "disagree": 0, "too_close_to_tell": 1}, "on_each_pair's_order": {"agree": 19, "disagree": 0, "too_close_to_tell": 2}, "mean_difference": -0.00314, "mean_absolute_difference_as_percent_of_the_mean_size": 3.1, "mean_absolute_difference_in_changes_between_members_as_percent_of_their_mean_size": 4.9}, "HSE06 against r²SCAN+rVV10": {"on_each_member's_sign": {"agree": 6, "disagree": 0, "too_close_to_tell": 1}, "on_each_pair's_order": {"agree": 19, "disagree": 0, "too_close_to_tell": 2}, "mean_difference": -0.0224, "mean_absolute_difference_as_percent_of_the_mean_size": 13.6, "mean_absolute_difference_in_changes_between_members_as_percent_of_their_mean_size": 19.5}}}, {"quantity": "the barrier of the step through the defect, as the mean of its two directions, less the clean wall's, in eV", "methods_and_checks": ["Plane-wave PAW DFT at 0 K in the DFT code. The structures are r²SCAN+rVV10's, and the other methods are single points on those, scaled to their own lattices. These barriers are for a periodic cell, and none has been checked against a measurement. In AlN eight defects' effects on one changed by 100% of their mean size, on average, in a cell of twice the area."], "members": [{"member": "F in place of O, with a charge of +1", "r²SCAN+rVV10": -0.181, "r²SCAN": -0.159, "PBEsol": -0.162, "LDA": -0.186, "HSE06": -0.124}, {"member": "H in place of O, with a charge of +1", "r²SCAN+rVV10": -0.24, "r²SCAN": -0.219, "PBEsol": -0.23, "LDA": -0.26, "HSE06": -0.181}, {"member": "N in place of O, with a charge of −1", "r²SCAN+rVV10": -0.084, "r²SCAN": -0.069, "PBEsol": -0.056, "LDA": -0.073, "HSE06": -0.076}, {"member": "S in place of O, neutral", "r²SCAN+rVV10": -0.107, "r²SCAN": -0.096, "PBEsol": -0.094, "LDA": -0.11, "HSE06": -0.082}, {"member": "a proton bound to O, with a charge of +1", "note": "Deep in A the defect shifted 1 of the rows beside it by over a third of a reversal. Deep in B the defect shifted 1 of the rows beside it by over a third of a reversal. ", "r²SCAN+rVV10": 0.11, "r²SCAN": 0.109, "PBEsol": 0.115, "LDA": 0.096, "HSE06": 0.111}, {"member": "a vacancy of O, neutral", "r²SCAN+rVV10": -0.173, "r²SCAN": -0.159, "PBEsol": -0.116, "LDA": -0.132, "HSE06": -0.133}, {"member": "a vacancy of O, with a charge of +2", "r²SCAN+rVV10": -0.333, "r²SCAN": -0.308, "PBEsol": -0.316, "LDA": -0.354, "HSE06": -0.269}], "agreement": {"margin": 0.02, "all methods": {"on_each_member's_sign": {"agree": 7, "disagree": 0}, "on_each_pair's_order": {"agree": 19, "disagree": 0, "too_close_to_tell": 2}}, "r²SCAN against r²SCAN+rVV10": {"on_each_member's_sign": {"agree": 7, "disagree": 0}, "on_each_pair's_order": {"agree": 20, "disagree": 0, "too_close_to_tell": 1}, "mean_difference": 0.0153, "mean_absolute_difference_as_percent_of_the_mean_size": 8.9, "mean_absolute_difference_in_changes_between_members_as_percent_of_their_mean_size": 6.2}, "PBEsol against r²SCAN+rVV10": {"on_each_member's_sign": {"agree": 7, "disagree": 0}, "on_each_pair's_order": {"agree": 20, "disagree": 0, "too_close_to_tell": 1}, "mean_difference": 0.0213, "mean_absolute_difference_as_percent_of_the_mean_size": 12.1, "mean_absolute_difference_in_changes_between_members_as_percent_of_their_mean_size": 11.5}, "LDA against r²SCAN+rVV10": {"on_each_member's_sign": {"agree": 7, "disagree": 0}, "on_each_pair's_order": {"agree": 20, "disagree": 0, "too_close_to_tell": 1}, "mean_difference": -0.00157, "mean_absolute_difference_as_percent_of_the_mean_size": 9.4, "mean_absolute_difference_in_changes_between_members_as_percent_of_their_mean_size": 15.1}, "HSE06 against r²SCAN+rVV10": {"on_each_member's_sign": {"agree": 7, "disagree": 0}, "on_each_pair's_order": {"agree": 19, "disagree": 0, "too_close_to_tell": 2}, "mean_difference": 0.0363, "mean_absolute_difference_as_percent_of_the_mean_size": 20.7, "mean_absolute_difference_in_changes_between_members_as_percent_of_their_mean_size": 18.8}}}, {"quantity": "the highest climb to pass the defect, in the harder direction, less the clean wall's barrier, in eV", "methods_and_checks": ["Plane-wave PAW DFT at 0 K in the DFT code. The structures are r²SCAN+rVV10's, and the other methods are single points on those, scaled to their own lattices. These barriers are for a periodic cell, and none has been checked against a measurement. In AlN eight defects' effects on one changed by 100% of their mean size, on average, in a cell of twice the area."], "members": [{"member": "F in place of O, with a charge of +1", "r²SCAN+rVV10": 0.202, "r²SCAN": 0.198, "PBEsol": 0.193, "LDA": 0.203, "HSE06": 0.201}, {"member": "H in place of O, with a charge of +1", "r²SCAN+rVV10": 0.285, "r²SCAN": 0.276, "PBEsol": 0.25, "LDA": 0.267, "HSE06": 0.256}, {"member": "N in place of O, with a charge of −1", "r²SCAN+rVV10": 0.155, "r²SCAN": 0.156, "PBEsol": 0.151, "LDA": 0.159, "HSE06": 0.157}, {"member": "S in place of O, neutral", "r²SCAN+rVV10": 0.045, "r²SCAN": 0.054, "PBEsol": 0.057, "LDA": 0.049, "HSE06": 0.076}, {"member": "a proton bound to O, with a charge of +1", "note": "Deep in A the defect shifted 1 of the rows beside it by over a third of a reversal. Deep in B the defect shifted 1 of the rows beside it by over a third of a reversal. ", "r²SCAN+rVV10": 0.456, "r²SCAN": 0.422, "PBEsol": 0.4, "LDA": 0.441, "HSE06": 0.397}, {"member": "a vacancy of O, neutral", "r²SCAN+rVV10": 0.102, "r²SCAN": 0.105, "PBEsol": 0.102, "LDA": 0.109, "HSE06": 0.111}, {"member": "a vacancy of O, with a charge of +2", "r²SCAN+rVV10": 0.332, "r²SCAN": 0.319, "PBEsol": 0.3, "LDA": 0.328, "HSE06": 0.322}], "agreement": {"margin": 0.02, "all methods": {"on_each_member's_sign": {"agree": 7, "disagree": 0}, "on_each_pair's_order": {"agree": 21, "disagree": 0}}, "r²SCAN against r²SCAN+rVV10": {"on_each_member's_sign": {"agree": 7, "disagree": 0}, "on_each_pair's_order": {"agree": 21, "disagree": 0}, "mean_difference": -0.00671, "mean_absolute_difference_as_percent_of_the_mean_size": 4.6, "mean_absolute_difference_in_changes_between_members_as_percent_of_their_mean_size": 9.4}, "PBEsol against r²SCAN+rVV10": {"on_each_member's_sign": {"agree": 7, "disagree": 0}, "on_each_pair's_order": {"agree": 21, "disagree": 0}, "mean_difference": -0.0177, "mean_absolute_difference_as_percent_of_the_mean_size": 9.4, "mean_absolute_difference_in_changes_between_members_as_percent_of_their_mean_size": 16.6}, "LDA against r²SCAN+rVV10": {"on_each_member's_sign": {"agree": 7, "disagree": 0}, "on_each_pair's_order": {"agree": 21, "disagree": 0}, "mean_difference": -0.003, "mean_absolute_difference_as_percent_of_the_mean_size": 3.4, "mean_absolute_difference_in_changes_between_members_as_percent_of_their_mean_size": 6.6}, "HSE06 against r²SCAN+rVV10": {"on_each_member's_sign": {"agree": 7, "disagree": 0}, "on_each_pair's_order": {"agree": 21, "disagree": 0}, "mean_difference": -0.00814, "mean_absolute_difference_as_percent_of_the_mean_size": 8.9, "mean_absolute_difference_in_changes_between_members_as_percent_of_their_mean_size": 19.6}}}]}